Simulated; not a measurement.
{"material": "amorphous La₆₅Si₃₅ oxide", "family": "silicate, aluminate and oxynitride glasses", "design": {"Al": 0, "Mg": 0, "Sr": 0, "La": 65, "Y": 0, "Sc": 0, "Ta": 0, "Ti": 0, "nitrogen": 0}, "nominal_atomic_percent": {"La": 24.3, "Si": 13.08, "O": 62.62}, "method": "One small cell of this glass, which a learned potential quenched from the melt. r²SCAN in the DFT code relaxed the atoms without spin, in a cell whose volume the potential had set, and HSE06 was run on the result. A gap lies between a cell's highest filled and lowest empty levels at Γ, so tail and defect states count. The formation energy is from the elements' crystals and O₂ and N₂ molecules, with no correction. The quench is many orders of magnitude faster than any real melt's, and the glass has no hydrogen or pores, so a deposited film may be denser or lighter. This composition may crystallise or unmix when it is really melted.", "check_against_measurements": "None of these values has been checked against measurements.", "atoms_in_the_cell": {"La": 20, "O": 52, "Si": 11}, "shows_crystalline_order": false, "formation_energy_ev_per_atom": -3.472, "r2scan_gap_ev": 4.307, "hse06_gap_ev": 5.424, "relaxation": {"converged": true, "steps": 10, "energy_change_ev": -0.142, "largest_force_left_ev_per_angstrom": 0.035}, "structure_from_the_learned_potential": {"cubic_cell_side_angstrom": 10.824, "positions_angstrom": {"La": [[6.364, 4.634, 9.552], [6.622, 10.64, 5.956], [2.511, 7.442, 3.443], [3.935, 2.257, 7.696], [9.873, 1.029, 6.853], [5.236, 4.521, 2.398], [4.058, 7.097, 7.553], [3.935, 10.777, 1.475], [8.668, 2.007, 3.474], [7.101, 4.319, 5.882], [7.884, 8.022, 8.248], [2.378, 10.22, 5.98], [1.292, 0.311, 9.649], [1.579, 5.066, 10.079], [10.751, 5.182, 5.781], [9.429, 8.426, 4.459], [10.198, 8.109, 0.481], [7.294, 0.314, 10.534], [6.211, 7.922, 1.043], [1.324, 3.055, 2.561]], "O": [[1.59, 3.563, 4.912], [9.932, 7.43, 6.879], [2.787, 5.356, 6.385], [4.191, 8.276, 5.121], [9.956, 6.211, 9.897], [2.134, 10.001, 3.473], [10.528, 9.556, 2.45], [3.354, 10.446, 8.232], [3.17, 5.148, 3.635], [2.989, 3.864, 1.016], [5.516, 6.947, 3.243], [8.154, 10.329, 7.613], [0.082, 4.509, 8.196], [3.307, 1.514, 10.402], [10.688, 9.118, 8.828], [0.56, 7.052, 4.39], [9.861, 1.343, 9.52], [8.073, 8.877, 10.548], [5.527, 9.121, 7.606], [3.039, 6.984, 9.789], [1.38, 1.129, 7.349], [5.416, 2.909, 0.386], [5.678, 0.782, 8.486], [1.442, 0.697, 1.454], [6.066, 6.781, 8.906], [1.791, 8.148, 7.156], [0.293, 3.195, 0.247], [8.751, 5.969, 4.712], [5.905, 5.732, 0.724], [1.543, 6.836, 1.039], [6.924, 8.507, 4.962], [8.584, 0.126, 4.828], [3.959, 1.965, 3.043], [8.317, 5.34, 7.89], [6.23, 10.513, 1.622], [7.512, 4.374, 3.129], [1.8, 9.215, 0.016], [0.021, 9.706, 6.165], [3.673, 3.918, 9.4], [5.747, 6.302, 5.863], [8.751, 1.932, 0.964], [0.207, 1.134, 3.633], [5.849, 3.5, 7.583], [9.099, 3.008, 5.702], [10.102, 4.357, 3.07], [6.315, 2.094, 4.457], [5.1, 9.707, 10.213], [8.849, 6.753, 2.215], [4.284, 0.859, 5.549], [3.768, 8.229, 1.363], [4.252, 3.42, 5.252], [8.854, 3.782, 9.847]], "Si": [[9.527, 4.995, 8.904], [9.695, 2.554, 10.612], [0.819, 10.722, 2.744], [5.635, 7.51, 4.763], [4.695, 2.007, 4.463], [8.818, 5.398, 3.149], [2.616, 7.853, 0.262], [2.942, 4.438, 5.088], [3.858, 2.993, 10.768], [4.886, 10.176, 8.686], [0.218, 8.535, 7.35]]}}, "structure_relaxed_by_dft": {"cubic_cell_side_angstrom": 10.824, "positions_angstrom": {"La": [[6.394, 4.63, 9.573], [6.598, 10.599, 5.885], [2.593, 7.402, 3.469], [3.974, 2.228, 7.709], [9.839, 1.018, 6.861], [5.254, 4.457, 2.447], [4.058, 7.143, 7.56], [3.886, 10.768, 1.475], [8.67, 2.027, 3.498], [7.107, 4.354, 5.884], [7.934, 8.068, 8.269], [2.354, 10.253, 5.927], [1.278, 0.273, 9.602], [1.569, 5.041, 10.108], [10.788, 5.203, 5.781], [9.464, 8.438, 4.448], [10.156, 8.07, 0.538], [7.224, 0.362, 10.614], [6.114, 7.847, 0.818], [1.344, 3.048, 2.597]], "O": [[1.607, 3.499, 5.016], [9.987, 7.402, 6.884], [2.803, 5.467, 6.269], [4.225, 8.344, 5.156], [9.924, 6.217, 9.893], [2.121, 9.968, 3.408], [10.487, 9.598, 2.422], [3.385, 10.437, 8.19], [3.076, 5.035, 3.569], [3.008, 3.819, 1.006], [5.404, 6.873, 3.295], [8.142, 10.299, 7.546], [0.074, 4.518, 8.205], [3.297, 1.533, 10.313], [10.646, 9.149, 8.783], [0.607, 7.085, 4.382], [9.894, 1.373, 9.516], [8.054, 8.912, 10.579], [5.565, 9.078, 7.635], [3.034, 6.985, 9.784], [1.383, 1.085, 7.351], [5.424, 2.832, 0.369], [5.713, 0.761, 8.459], [1.418, 0.721, 1.43], [6.12, 6.872, 9.189], [1.822, 8.19, 7.187], [0.273, 3.235, 0.273], [8.797, 5.991, 4.733], [5.898, 5.62, 0.782], [1.516, 6.794, 1.03], [6.949, 8.498, 4.85], [8.58, 0.163, 4.826], [3.888, 1.947, 3.082], [8.296, 5.359, 7.893], [6.144, 10.521, 1.635], [7.555, 4.4, 3.16], [1.746, 9.178, 0.024], [0.033, 9.694, 6.13], [3.718, 3.942, 9.395], [5.78, 6.392, 5.949], [8.743, 1.966, 0.965], [0.244, 1.128, 3.652], [5.875, 3.497, 7.605], [9.065, 3.014, 5.707], [10.154, 4.361, 3.131], [6.292, 2.112, 4.384], [5.075, 9.739, 10.203], [8.921, 6.732, 2.226], [4.289, 0.895, 5.572], [3.736, 8.208, 1.346], [4.294, 3.469, 5.245], [8.841, 3.782, 9.833]], "Si": [[9.514, 5.002, 8.894], [9.697, 2.567, 10.614], [0.812, 10.728, 2.716], [5.636, 7.522, 4.767], [4.68, 2.025, 4.474], [8.871, 5.401, 3.183], [2.571, 7.821, 0.264], [2.932, 4.416, 5.07], [3.877, 2.984, 10.74], [4.909, 10.172, 8.659], [0.238, 8.54, 7.335]]}}, "run_times": ["a learned potential's quench at 7 K/ps in LAMMPS, 4 melts to a run, 4 runs (396 to 404 atoms): 2,535 to 3,353 s each on 4 vCPUs (AMD EPYC, Intel Xeon).", "a learned potential's quench of 6 small cells in LAMMPS (83 atoms): 153 s on 4 vCPUs (AMD EPYC).", "r²SCAN relaxation, 6 runs (80 to 83 atoms): 34 to 58 s each on 16 vCPUs (AMD EPYC, Intel Xeon).", "r²SCAN single point, 6 runs (80 to 83 atoms): 6 to 9 s each on 16 vCPUs (AMD EPYC).", "HSE06 single point, 6 runs (80 to 83 atoms): 17 to 57 s each on 16 vCPUs (AMD EPYC, Intel Xeon)."]}